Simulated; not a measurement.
{"formula": "CmPN2", "space_group": "C2/c", "property": "magnetic ground state among collinear orders", "method": {"name": "r²SCAN", "program": "dft", "known_error": "On compounds of Ce, Yb and the actinides in our tests, it told rightly whether a magnet has a net moment or is an antiferromagnet in 29 of 41, and gave moments to 30 of 43 that have no magnetic order."}, "notes": ["The moments are spins alone, and a site's is that within a sphere whose radius is about 0.4 of its atom's shortest bond.", "The values with spin–orbit coupling rest on a further run, with no atom moved and the spins started along c. All the others leave it out.", "Nearly all the compounds of Cm from which the hull is built are copies of like elements' compounds, so a missing competing phase is likelier than usual.", "The gap in r²SCAN is typically 20 to 30% too narrow, by our tests."], "caution": "Some of these results are doubtful; see the notes after them.", "structure": {"cell": {"a": 6.918, "b": 6.142, "c": 6.727, "beta": 117.04}, "sites": [["Cm", "4e", 0, 0.1504, 0.25], ["P", "4e", 0, 0.6505, 0.25], ["N", "8f", 0.1281, 0.2066, 0.6494]], "relaxed_in": "r²SCAN", "starting_structure": "a guess, made by putting other elements into another crystal's structure, with its cell estimated from like compounds, by learned potentials and a fit to DFT's volumes"}, "values": {"magnetic_order": "antiferromagnetic", "kind_of_order_is_decided_in_this_method": true, "net_moment_μB_per_formula_unit": 0.0, "site_moments_μB": {"Cm": [6.45, -6.45]}, "with_spin_orbit": {"sizes_of_spin_moments_μB": {"Cm": 6.27}}, "without_it_on_the_same_k_points": {"sizes_of_spin_moments_μB": {"Cm": 6.45}}, "list_of_orders": [{"order": "the ground state's order (spins opposed in all of the Cm–Cm pairs at 3.77 Å, all at 3.84 Å and none at 4.63 Å)", "energy_meV_per_magnetic_atom": -19.3}, {"order": "spins opposed in all of the Cm–Cm pairs at 3.77 Å, half at 3.84 Å and half at 4.63 Å", "energy_meV_per_magnetic_atom": -14.5}, {"order": "spins opposed in half of the Cm–Cm pairs at 3.77 Å, all at 3.84 Å and half at 4.63 Å", "energy_meV_per_magnetic_atom": -13.1}, {"order": "spins opposed in all of the Cm–Cm pairs at 3.77 Å, none at 3.84 Å and all at 4.63 Å", "energy_meV_per_magnetic_atom": -11.9}, {"order": "parallel spins", "energy_meV_per_magnetic_atom": 0}]}, "ground_state": {"method": "r²SCAN", "program": "dft", "energy_above_hull_meV_per_atom": 41}, "notes_on_the_results": {"notes": ["By their coarse meshes of k-points, the list's energies can be several meV off.", "Spins are opposed in all of the Cm–Cm pairs at 3.77 Å and in all at 3.84 Å. The spins form alternating (001) layers, 3.0 Å apart.", "This is the lowest state found from ten collinear starts. The list's distances and energies, per Cm, are from rougher runs with fewer k-points, on the structure relaxed from parallel spins. With the full k-points, and relaxed only where that promised a gain, this state lies 19.3 meV per Cm below parallel spins. Relaxing this order promised next to no gain, so its structure is the one to which the parallel start relaxed. The list leaves out further states, from −10.4 up."]}}